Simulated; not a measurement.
{"material": "Fm-3m Ar(111) on R-3c AlF₃(0001)", "family": "junctions of semiconductors and insulators", "design": {"substrate": "AlF3", "film": "Ar", "fit": 1}, "method": "One abrupt interface between two stoichiometric slabs in vacuum, at 0 K, with the film strained to the substrate. Indices are on the axes of each space group's standard setting. Each crystal was relaxed beforehand in r²SCAN+rVV10 in VASP. The learned potential PET-MAD ranked its faces and endings, and with D3 chose the arrangement, and but for magnetic metals and some other magnets set the film's thinning and inner displacements and each slab's far face, which DFT holds as they are. r²SCAN+rVV10 in our DFT code (PAW, 480 eV, dipole correction) relaxed up to 6 Å on each side of the interface, and the same atoms of each slab alone, for up to three pairs of endings. The values are those of the pair with the highest work of separation less the cost of its two cuts, which is the potential's less what the bare slabs gain in DFT. Band edges are those of the unstrained bulk crystals in HSE06, plus any spin–orbit shift from r²SCAN in VASP, lined up by the atoms' potentials in each slab's middle, and followed to the interface along any field there.", "check_against_measurements": {"summary": "The valence offsets were compared with published measurements on 103 pairs, whatever face was measured, and the conduction offsets on 40, many of them derived from measured gaps. They were 0.91 and 0.93 eV off (root mean square). Half of the valence offsets were within 0.38 eV, but 19 missed by over 1 eV, and the worst by 3.9 eV. Sorted afterwards, those with a face that is said to be made neutral by a partly filled plane, or with a warning of a field, did no better than predicting no change, and those with a gap of over 6 eV were about 1.2 eV off. The work and the dipole are unchecked. About a fifth of the library was added after this comparison: most of its magnets, ordered alloys and semimetals, every crystal of over 24 atoms, and those with Pr, Nd or a noble gas.", "properties": {"valence offset": {"bar": "missed, with a mean error in a change of 0.92 eV, against a bar of 0.35 and 1.76 for predicting no change", "least_change_taken_as_resolved": "0.95 eV"}, "conduction offset": {"bar": "missed, with a mean error in a change of 0.70 eV, against a bar of 0.35 and 1.42 for predicting no change", "least_change_taken_as_resolved": "0.95 eV"}}}, "known_limit": "Our DFT code often warns that a k-mesh, which is shifted off Γ, lacks the crystal's symmetry. For 107 bulk crystals with that warning, the HSE06 gaps were within 0.1 eV of VASP's. Its effect on the slabs is untested.", "warnings": ["Nothing tests how far the two crystals would react in time, or whether this interface could be grown. Other faces, endings or oxygen contents can give very different values."], "caution": "Some of these results are doubtful; see the notes after them.", "substrate": {"formula": "AlF3", "space_group": "R-3c", "lattice_lengths_A": [4.795, 4.795, 12.48], "face": "(0001)", "cells_in_the_ending": 2, "outer_planes_before_relaxing": "F, Al at 1.0 Å, F₅ at 2.1 Å", "on_the_relaxed_bare_face": "each element's outermost atom lies at a depth of 0.0 Å for F and 1.6 Å for Al", "hse06_gap_eV": 10.75, "r2scan_rvv10_gap_without_spin_orbit_coupling_eV": 9.22, "spin_orbit_coupling_included": false, "bare_ionisation_energy_eV": 13.36, "bare_electron_affinity_eV": 2.62}, "film": {"formula": "Ar", "space_group": "Fm-3m", "lattice_lengths_A": [5.176, 5.176, 5.176], "face": "(111)", "cells_in_the_ending": 1, "outer_planes_before_relaxing": "Ar, Ar at 3.0 Å", "note": "The lattice lengths are the unstrained crystal's, and the bare levels the strained film's.", "hse06_gap_eV": 10.41, "r2scan_rvv10_gap_without_spin_orbit_coupling_eV": 9.53, "spin_orbit_coupling_included": false, "bare_ionisation_energy_eV": 10.9, "bare_electron_affinity_eV": 0.49}, "fit": "7 cells of Ar(111) on 4 of AlF₃(0001), with [12-3] along [1-210], in 79.7 Å² and 193 atoms; the film is strained by −1.0% and −1.0% in the plane and +1.0% along its normal", "values": {"valence_offset_eV": 2.45, "conduction_offset_eV": 2.12, "work_of_separation_J_per_m2": 0.05, "shortest_distance_across_A": 3.09, "interface_dipole_eV": -0.01, "alignment": "staggered (type II), with the lower conduction edge in AlF₃ and the higher valence edge in Ar"}, "standard_errors": {"work_of_separation_J_per_m2": 0.01, "valence_offset_eV": 0.58, "conduction_offset_eV": 0.58, "interface_dipole_eV": 0.02, "shortest_distance_across_A": 0.05}, "definitions": {"valence_offset_eV": "The film's valence edge less the substrate's.", "conduction_offset_eV": "The film's conduction edge less the substrate's.", "work_of_separation_J_per_m2": "The energy to part the interface into two relaxed slabs, with the film still strained.", "shortest_distance_across_A": "The shortest distance between an atom of the substrate and one of the film.", "interface_dipole_eV": "How far joining raises the film's levels against the substrate's, from where a common vacuum level puts them.", "standard_errors": "Rough allowances for tied endings, a field in a slab, charge in r²SCAN's bands or a semimetal's gap on the k-mesh. They aren't statistical, and leave out the method's own error."}, "search": ["the learned potential PET-MAD, with D3's dispersion, relaxed 64 placings of 2 pairs of endings, and has a work of separation of 0.12 J/m² for this one", "AlF₃(0001) is made neutral by a partly filled outer plane, and ends, before relaxing and in 2 cells of its face, in F, Al at 1.0 Å, F₅ at 2.1 Å"], "other_endings": ["in the same DFT with AlF₃ ending in F₃, Al₂ at 1.0 Å, F₆ at 2.1 Å, which ranks 0.03 J/m² behind: valence offset +3.61 eV, conduction offset +3.28 eV, dipole +0.02 eV and work of separation 0.07 J/m², with a bare ionisation energy of 14.48 eV for AlF₃ and Ar–F nearest across (its joined cell's furthest atom, of Ar, moved 1.83 Å; less sure, for a rearranged joined cell and a rearranged bare slab)", "another pair of endings ties with the first, in this ranking or in the potential's alone, so its values could have come first"], "bonding": "shortest distance across 3.09 Å (Ar–F, the film's atom first); contacts within 1.17 times their covalent radii and 0.7 Å of both atoms' shortest: none", "structure": {"cell_A": [[-9.59, 0.0, 0.0], [4.795, -8.305, 0.0], [0.0, 0.0, 56.0]], "symbols": "F Al F F F F F Al Al F F F F F F Al Al F F F F F F Al Al F F F F F F Al Al F F F F F F Al Al F F F F F F Al Al F F F F F F Al Al F F F F F F Al Al F F F F F Al F F Al F F F F F Al Al F F F F F F Al Al F F F F F F Al Al F F F F F F Al Al F F F F F F Al Al F F F F F F Al Al F F F F F F Al Al F F F F F F Al Al F F F F F Al F Ar Ar Ar Ar Ar Ar Ar Ar Ar Ar Ar Ar Ar Ar Ar Ar Ar Ar Ar Ar Ar Ar Ar Ar Ar Ar Ar Ar Ar Ar Ar Ar Ar Ar Ar Ar Ar Ar Ar Ar Ar Ar Ar Ar Ar Ar Ar Ar Ar", "substrate_atoms": 144, "positions_from_the_learned_potential_A": [[0.03, -2.58, 6.66], [0.05, -2.71, 8.29], [-1.46, -2.51, 9.06], [0.7, -4.1, 9.05], [-1.36, -5.57, 9.01], [-4.0, -6.35, 8.94], [-8.69, -1.43, 9.09], [-2.48, -1.36, 10.09], [-4.81, -5.61, 10.19], [-0.91, -4.34, 11.2], [-2.91, -2.74, 11.16], [-0.96, -1.13, 11.14], [-5.73, -4.38, 11.12], [-5.35, -6.94, 11.2], [-3.37, -5.19, 11.12], [-2.39, -4.12, 12.19], [-0.01, -0.03, 12.2], [0.96, -3.91, 13.27], [0.52, -1.41, 13.22], [-1.45, -3.01, 13.26], [-3.84, -3.88, 13.25], [-1.93, -5.53, 13.23], [-3.84, -7.21, 13.23], [0.0, -2.77, 14.29], [-4.8, -2.77, 14.29], [-0.96, -1.66, 15.33], [-0.48, -4.15, 15.33], [1.44, -2.5, 15.33], [-3.35, -5.81, 15.33], [-5.28, -4.15, 15.33], [-3.35, -2.5, 15.33], [-2.4, -1.38, 16.37], [-4.8, -5.54, 16.37], [-6.24, -5.26, 17.41], [-4.31, -6.92, 17.41], [0.96, -4.43, 17.41], [-1.44, -5.26, 17.41], [-1.91, -2.77, 17.41], [-3.84, -4.43, 17.41], [0.0, -0.0, 18.45], [-2.4, -4.15, 18.45], [1.44, -3.04, 19.49], [-0.48, -1.38, 19.49], [-5.75, -3.88, 19.49], [-3.35, -3.04, 19.49], [-2.88, -5.54, 19.49], [-0.96, -3.88, 19.49], [-0.0, -2.77, 20.53], [-4.8, -2.77, 20.53], [-3.84, -6.64, 21.59], [-4.31, -4.15, 21.58], [0.93, -1.63, 21.56], [-1.44, -2.54, 21.6], [0.51, -4.17, 21.56], [-1.43, -5.81, 21.59], [-4.83, -5.53, 22.62], [-2.37, -1.39, 22.61], [-5.75, -4.39, 23.66], [-5.38, -6.92, 23.61], [-3.4, -5.22, 23.69], [-0.9, -4.38, 23.64], [-2.95, -2.76, 23.7], [-0.93, -1.12, 23.67], [-7.17, -4.08, 24.72], [-2.33, -4.17, 24.62], [-2.15, -5.19, 25.92], [-4.12, -7.15, 25.81], [0.8, -4.06, 25.74], [0.52, -1.37, 25.77], [-1.6, -2.85, 25.71], [-0.07, -2.79, 26.5], [-0.13, -2.81, 28.13], [2.42, -6.73, 6.66], [2.45, -6.87, 8.29], [0.94, -6.66, 9.06], [3.1, -8.26, 9.05], [-3.75, -1.42, 9.01], [-6.4, -2.19, 8.94], [-6.29, -5.58, 9.09], [-0.08, -5.52, 10.09], [-7.21, -1.46, 10.19], [-3.3, -0.19, 11.2], [-0.51, -6.89, 11.16], [1.44, -5.28, 11.14], [-8.12, -0.23, 11.12], [-7.75, -2.79, 11.2], [-5.76, -1.04, 11.12], [0.01, -8.27, 12.19], [2.39, -4.19, 12.2], [3.35, -8.07, 13.27], [2.91, -5.56, 13.22], [0.95, -7.16, 13.26], [-1.44, -8.03, 13.25], [-4.33, -1.38, 13.23], [-6.24, -3.06, 13.23], [2.4, -6.92, 14.29], [-2.4, -6.92, 14.29], [1.44, -5.81, 15.33], [-2.88, -0.0, 15.33], [3.84, -6.65, 15.33], [-5.75, -1.66, 15.33], [-7.68, -0.0, 15.33], [-0.96, -6.65, 15.33], [-0.0, -5.54, 16.37], [-7.19, -1.38, 16.37], [-8.63, -1.11, 17.41], [-6.71, -2.77, 17.41], [-1.44, -0.27, 17.41], [-3.84, -1.11, 17.41], [0.48, -6.92, 17.41], [-6.24, -0.27, 17.41], [2.4, -4.15, 18.45], [-4.8, -0.0, 18.45], [3.84, -7.19, 19.49], [1.91, -5.54, 19.49], [-3.35, -8.03, 19.49], [-0.96, -7.19, 19.49], [-5.28, -1.38, 19.49], [1.44, -8.03, 19.49], [2.4, -6.92, 20.53], [-2.4, -6.92, 20.53], [-6.23, -2.48, 21.59], [-1.91, -8.3, 21.57], [3.33, -5.78, 21.56], [0.96, -6.69, 21.6], [-1.88, -0.02, 21.56], [-3.83, -1.65, 21.59], [-7.23, -1.38, 22.62], [0.03, -5.55, 22.61], [-8.15, -0.23, 23.66], [-7.78, -2.77, 23.61], [-5.8, -1.07, 23.69], [-3.3, -0.23, 23.64], [-0.55, -6.92, 23.7], [1.47, -5.28, 23.68], [-4.78, -8.23, 24.72], [-4.73, -0.01, 24.62], [-4.56, -1.04, 25.92], [-6.51, -3.0, 25.82], [3.19, -8.22, 25.73], [2.92, -5.52, 25.78], [0.8, -7.0, 25.72], [2.34, -6.95, 26.5], [2.29, -6.98, 28.13], [-4.99, -1.63, 49.34], [-2.93, -2.02, 46.23], [-3.61, -0.05, 43.08], [-4.98, -1.64, 40.06], [-2.92, -2.03, 37.04], [1.03, -8.19, 33.91], [-0.01, -7.6, 30.42], [-2.25, -4.0, 49.34], [-0.19, -4.4, 46.23], [-0.87, -2.43, 43.08], [-2.24, -4.01, 40.06], [-0.18, -4.4, 37.04], [-0.92, -2.41, 34.04], [-2.89, -4.31, 29.83], [-1.56, -0.44, 49.34], [-9.1, -0.84, 46.23], [-4.98, -7.17, 43.08], [-1.55, -0.45, 40.06], [-9.09, -0.84, 37.04], [-4.86, -7.18, 34.0], [-1.69, -1.04, 30.73], [0.49, -6.37, 49.34], [2.55, -6.77, 46.23], [1.87, -4.8, 43.08], [0.5, -6.38, 40.06], [2.56, -6.78, 37.04], [2.0, -4.7, 34.09], [0.55, -3.96, 30.94], [1.18, -2.81, 49.34], [-6.36, -3.21, 46.23], [-7.03, -1.24, 43.08], [1.19, -2.82, 40.06], [-6.35, -3.22, 37.04], [-7.25, -1.17, 32.47], [-5.94, -2.51, 28.99], [-2.93, -7.56, 49.34], [-0.88, -7.96, 46.23], [-1.55, -5.99, 43.08], [-2.92, -7.57, 40.06], [-0.87, -7.96, 37.04], [-1.71, -5.83, 33.13], [-3.46, -7.85, 29.12], [-5.67, -5.19, 49.34], [-3.62, -5.58, 46.23], [-4.29, -3.61, 43.08], [-5.66, -5.2, 40.06], [-3.61, -5.59, 37.04], [-4.37, -3.34, 33.13], [-5.98, -5.78, 30.89]], "relaxed_positions_A": [[0.03, -2.58, 6.66], [0.05, -2.71, 8.29], [-1.46, -2.51, 9.06], [0.7, -4.1, 9.05], [-1.36, -5.57, 9.01], [-4.0, -6.35, 8.94], [-8.69, -1.43, 9.09], [-2.48, -1.36, 10.09], [-4.81, -5.61, 10.19], [-0.91, -4.34, 11.2], [-2.91, -2.74, 11.16], [-0.96, -1.13, 11.14], [-5.73, -4.38, 11.12], [-5.35, -6.94, 11.2], [-3.37, -5.19, 11.12], [-2.39, -4.12, 12.19], [-0.01, -0.03, 12.2], [0.96, -3.91, 13.27], [0.52, -1.41, 13.22], [-1.45, -3.01, 13.26], [-3.84, -3.88, 13.25], [-1.93, -5.53, 13.23], [-3.84, -7.21, 13.23], [0.0, -2.77, 14.29], [-4.8, -2.77, 14.29], [-0.96, -1.66, 15.33], [-0.48, -4.15, 15.33], [1.44, -2.5, 15.33], [-3.35, -5.81, 15.33], [-5.28, -4.15, 15.33], [-3.35, -2.5, 15.33], [-2.4, -1.38, 16.37], [-4.8, -5.54, 16.37], [-6.24, -5.26, 17.41], [-4.31, -6.92, 17.41], [0.96, -4.43, 17.41], [-1.44, -5.26, 17.41], [-1.91, -2.77, 17.41], [-3.84, -4.43, 17.41], [0.0, 0.0, 18.45], [-2.4, -4.15, 18.45], [1.44, -3.04, 19.49], [-0.48, -1.38, 19.49], [-5.75, -3.88, 19.49], [-3.35, -3.04, 19.49], [-2.88, -5.54, 19.49], [-0.96, -3.88, 19.49], [0.0, -2.77, 20.53], [-4.8, -2.77, 20.53], [-3.83, -6.62, 21.59], [-4.31, -4.15, 21.57], [0.94, -1.63, 21.55], [-1.44, -2.53, 21.59], [0.51, -4.17, 21.55], [-1.43, -5.82, 21.59], [-4.83, -5.52, 22.62], [-2.37, -1.39, 22.61], [-5.77, -4.39, 23.65], [-5.38, -6.93, 23.59], [-3.41, -5.21, 23.69], [-0.91, -4.38, 23.61], [-2.93, -2.77, 23.69], [-0.93, -1.12, 23.66], [-7.18, -4.07, 24.72], [-2.32, -4.17, 24.63], [-2.08, -5.24, 25.88], [-4.12, -7.12, 25.77], [0.79, -4.03, 25.72], [0.5, -1.36, 25.77], [-1.6, -2.86, 25.71], [-0.07, -2.78, 26.51], [-0.11, -2.79, 28.13], [2.42, -6.73, 6.66], [2.45, -6.87, 8.29], [0.94, -6.66, 9.06], [3.1, -8.26, 9.05], [-3.75, -1.42, 9.01], [-6.4, -2.19, 8.94], [-6.29, -5.58, 9.09], [-0.08, -5.52, 10.09], [-7.21, -1.46, 10.19], [-3.3, -0.19, 11.2], [-0.51, -6.89, 11.16], [1.44, -5.28, 11.14], [-8.12, -0.23, 11.12], [-7.75, -2.79, 11.2], [-5.76, -1.04, 11.12], [0.01, -8.27, 12.19], [2.39, -4.19, 12.2], [3.35, -8.07, 13.27], [2.91, -5.56, 13.22], [0.95, -7.16, 13.26], [-1.44, -8.03, 13.25], [-4.33, -1.38, 13.23], [-6.24, -3.06, 13.23], [2.4, -6.92, 14.29], [-2.4, -6.92, 14.29], [1.44, -5.81, 15.33], [-2.88, 0.0, 15.33], [3.84, -6.65, 15.33], [-5.75, -1.66, 15.33], [-7.68, 0.0, 15.33], [-0.96, -6.65, 15.33], [0.0, -5.54, 16.37], [-7.19, -1.38, 16.37], [-8.63, -1.11, 17.41], [-6.71, -2.77, 17.41], [-1.44, -0.27, 17.41], [-3.84, -1.11, 17.41], [0.48, -6.92, 17.41], [-6.24, -0.27, 17.41], [2.4, -4.15, 18.45], [-4.8, 0.0, 18.45], [3.84, -7.19, 19.49], [1.91, -5.54, 19.49], [-3.35, -8.03, 19.49], [-0.96, -7.19, 19.49], [-5.28, -1.38, 19.49], [1.44, -8.03, 19.49], [2.4, -6.92, 20.53], [-2.4, -6.92, 20.53], [-6.23, -2.47, 21.59], [-1.92, -8.3, 21.57], [3.34, -5.78, 21.55], [0.96, -6.68, 21.59], [-1.89, -0.02, 21.55], [-3.82, -1.66, 21.59], [-7.23, -1.37, 22.62], [0.03, -5.55, 22.61], [-8.16, -0.24, 23.65], [-7.78, -2.77, 23.59], [-5.81, -1.06, 23.69], [-3.31, -0.23, 23.61], [-0.53, -6.92, 23.7], [1.46, -5.27, 23.67], [-4.78, -8.22, 24.71], [-4.72, -0.02, 24.63], [-4.48, -1.08, 25.88], [-6.51, -2.97, 25.77], [3.19, -8.19, 25.71], [2.89, -5.51, 25.78], [0.8, -7.02, 25.73], [2.33, -6.95, 26.52], [2.31, -6.99, 28.14], [-4.97, -1.57, 49.16], [-2.91, -1.97, 46.06], [-3.59, -0.0, 42.9], [-4.96, -1.58, 39.89], [-2.9, -1.98, 36.87], [1.11, -8.22, 33.8], [-0.05, -7.54, 30.34], [-2.23, -3.95, 49.16], [-0.17, -4.34, 46.06], [-0.85, -2.37, 42.9], [-2.22, -3.96, 39.89], [-0.16, -4.35, 36.87], [-0.88, -2.4, 33.94], [-2.83, -4.36, 29.73], [-1.54, -0.39, 49.16], [-9.08, -0.78, 46.06], [-4.96, -7.12, 42.9], [-1.53, -0.4, 39.89], [-9.07, -0.79, 36.87], [-4.93, -7.16, 33.93], [-1.69, -1.03, 30.7], [0.51, -6.32, 49.16], [2.57, -6.72, 46.06], [1.89, -4.75, 42.9], [0.52, -6.33, 39.89], [2.58, -6.72, 36.87], [1.95, -4.7, 34.0], [0.54, -3.95, 30.92], [1.2, -2.76, 49.16], [-6.34, -3.16, 46.06], [-7.01, -1.19, 42.9], [1.21, -2.77, 39.89], [-6.33, -3.17, 36.87], [-7.24, -1.16, 32.47], [-5.99, -2.53, 29.01], [-2.91, -7.51, 49.16], [-0.86, -7.9, 46.06], [-1.53, -5.93, 42.9], [-2.9, -7.52, 39.89], [-0.85, -7.91, 36.87], [-1.65, -5.86, 33.23], [-3.53, -7.93, 29.03], [-5.65, -5.13, 49.16], [-3.6, -5.53, 46.06], [-4.27, -3.56, 42.9], [-5.64, -5.14, 39.89], [-3.59, -5.54, 36.87], [-4.34, -3.39, 33.15], [-5.98, -5.76, 30.85]], "largest_force_eV_per_A": 0.052}, "notes_on_the_results": {"warnings": ["AlF₃'s bare levels, and so the dipole, are those of its partly filled plane, and may be far from a real surface's. So may the line-up, where the crystals hardly bond.", "The joined cell has rearranged, moving an atom of F in AlF₃ by 1.5 Å and an atom of Ar in Ar by 3.0 Å, and another search could end elsewhere.", "Alone, the slab of AlF₃ has rearranged, moving an atom of F by 1.5 Å, much as in the joined cell. Its bare levels are that slab's, and the work is measured against it."]}, "run_times": ["structure search with the learned potential PET-MAD and D3 (193 atoms): 920 s on 16 vCPUs (AMD EPYC).", "r²SCAN+rVV10 potentials and edges of a bulk crystal in our DFT code, 2 runs (1 to 8 atoms): 9 s each on 16 vCPUs (AMD EPYC, Intel Xeon).", "HSE06 band edges of a bulk crystal in our DFT code, 2 runs (1 to 8 atoms): 5 to 10 s each on 16 vCPUs (AMD EPYC, Intel Xeon).", "r²SCAN+rVV10 relaxation of a slab in our DFT code, 5 runs (49 to 193 atoms): 45 to 587 s each on 16 vCPUs (Intel Xeon).", "r²SCAN+rVV10 single point of a slab in our DFT code, 2 runs (193 atoms): 194 to 214 s each on 60 vCPUs (Intel Xeon).", "r²SCAN+rVV10 single point of a slab in our DFT code, 3 runs (49 to 144 atoms): 82 to 231 s each on 16 vCPUs (Intel Xeon)."]}